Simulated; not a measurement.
{"material": "P6₃mc CdS(10-10) on Pnma SrH₂(100)", "family": "junctions of semiconductors and insulators", "design": {"substrate": "SrH2", "film": "CdS", "fit": 1}, "method": "One abrupt interface between two stoichiometric slabs in vacuum, at 0 K, with the film strained to the substrate. Indices are on the axes of each space group's standard setting. Each crystal was relaxed beforehand in r²SCAN+rVV10 in VASP. The learned potential PET-MAD ranked its faces and endings, and with D3 chose the arrangement, and but for magnetic metals and some other magnets set the film's thinning and inner displacements and each slab's far face, which DFT holds as they are. r²SCAN+rVV10 in our DFT code (PAW, 480 eV, dipole correction) relaxed up to 6 Å on each side of the interface, and the same atoms of each slab alone, for up to three pairs of endings. The values are those of the pair with the highest work of separation less the cost of its two cuts, which is the potential's less what the bare slabs gain in DFT. Band edges are those of the unstrained bulk crystals in HSE06, plus any spin–orbit shift from r²SCAN in VASP, lined up by the atoms' potentials in each slab's middle, and followed to the interface along any field there.", "check_against_measurements": {"summary": "The valence offsets were compared with published measurements on 103 pairs, whatever face was measured, and the conduction offsets on 40, many of them derived from measured gaps. They were 0.91 and 0.93 eV off (root mean square). Half of the valence offsets were within 0.38 eV, but 19 missed by over 1 eV, and the worst by 3.9 eV. Sorted afterwards, those with a face that is said to be made neutral by a partly filled plane, or with a warning of a field, did no better than predicting no change, and those with a gap of over 6 eV were about 1.2 eV off. The work and the dipole are unchecked. About a fifth of the library was added after this comparison: most of its magnets, ordered alloys and semimetals, every crystal of over 24 atoms, and those with Pr, Nd or a noble gas.", "properties": {"valence offset": {"bar": "missed, with a mean error in a change of 0.92 eV, against a bar of 0.35 and 1.76 for predicting no change", "least_change_taken_as_resolved": "0.95 eV"}, "conduction offset": {"bar": "missed, with a mean error in a change of 0.70 eV, against a bar of 0.35 and 1.42 for predicting no change", "least_change_taken_as_resolved": "0.95 eV"}}}, "warnings": ["Nothing tests how far the two crystals would react in time, or whether this interface could be grown. Other faces, endings or oxygen contents can give very different values."], "caution": "Some of these results are doubtful; see the notes after them.", "substrate": {"formula": "SrH2", "space_group": "Pnma", "lattice_lengths_A": [6.319, 3.831, 7.287], "face": "(100)", "cells_in_the_ending": 1, "outer_planes_before_relaxing": "H, H at 0.8 Å, Sr₂ at 1.4 Å, H at 2.1 Å", "on_the_relaxed_bare_face": "each element's outermost atom lies at a depth of 0.0 Å for H and 0.9 Å for Sr", "hse06_gap_eV": 4.21, "r2scan_rvv10_gap_without_spin_orbit_coupling_eV": 3.66, "spin_orbit_coupling_included": true, "bare_ionisation_energy_eV": 5.83, "bare_electron_affinity_eV": 1.62}, "film": {"formula": "CdS", "space_group": "P6_3mc", "lattice_lengths_A": [4.149, 4.149, 6.761], "face": "(10-10)", "cells_in_the_ending": 1, "outer_planes_before_relaxing": "CdS, CdS at 1.2 Å", "on_the_relaxed_bare_face": "each element's outermost atom lies at a depth of 0.0 Å for S and 0.8 Å for Cd", "note": "The lattice lengths are the unstrained crystal's, and the bare levels the strained film's.", "hse06_gap_eV": 2.19, "r2scan_rvv10_gap_without_spin_orbit_coupling_eV": 1.59, "spin_orbit_coupling_included": true, "bare_ionisation_energy_eV": 6.75, "bare_electron_affinity_eV": 4.56}, "fit": "2 cells of CdS(10-10) on 2 of SrH₂(100), with [1-213] along [010], in 55.8 Å² and 120 atoms; the film is strained by +4.0% and −4.3% in the plane and +0.3% along its normal", "values": {"valence_offset_eV": -0.07, "conduction_offset_eV": -2.09, "work_of_separation_J_per_m2": 1.0, "shortest_distance_across_A": 1.85, "interface_dipole_eV": 0.85, "alignment": "between types I and II, as the two valence edges are nearly level"}, "standard_errors": {}, "definitions": {"valence_offset_eV": "The film's valence edge less the substrate's.", "conduction_offset_eV": "The film's conduction edge less the substrate's.", "work_of_separation_J_per_m2": "The energy to part the interface into two relaxed slabs, with the film still strained.", "shortest_distance_across_A": "The shortest distance between an atom of the substrate and one of the film.", "interface_dipole_eV": "How far joining raises the film's levels against the substrate's, from where a common vacuum level puts them."}, "search": ["the learned potential PET-MAD, with D3's dispersion, relaxed 32 placings, and has a work of separation of 1.00 J/m² for this one", "SrH₂ ends, before relaxing and in one cell of its face, in H, H at 0.8 Å, Sr₂ at 1.4 Å, H at 2.1 Å", "CdS ends, before relaxing and in one cell of its face, in CdS, CdS at 1.2 Å"], "other_endings": [], "bonding": "shortest distance across 1.85 Å (Cd–H, the film's atom first); contacts within 1.17 times their covalent radii and 0.7 Å of both atoms' shortest: Cd–H 3.6 per nm² at 1.85–1.89 Å, S–Sr 7.2 per nm² at 3.10–3.34 Å", "structure": {"cell_A": [[-7.663, 0.0, 0.0], [-3.831, -7.287, 0.0], [0.0, 0.0, 53.76]], "symbols": "H H Sr Sr H H H H Sr Sr H H H H Sr Sr H H H H Sr Sr H H H H Sr Sr H H H H Sr Sr H H H H Sr Sr H H H H Sr Sr H H H H Sr Sr H H H H Sr Sr H H H H Sr Sr H H H H Sr Sr H H Cd S Cd S Cd S Cd S Cd S Cd S Cd S Cd S Cd S Cd S Cd S Cd S Cd S Cd S Cd S Cd S Cd S Cd S Cd S Cd S Cd S Cd S Cd S Cd S", "substrate_atoms": 72, "positions_from_the_learned_potential_A": [[-4.79, -2.31, 7.44], [-4.78, -6.66, 7.71], [-6.7, -0.92, 8.31], [-4.79, -4.44, 8.66], [-6.7, -3.2, 9.25], [-6.7, -6.02, 9.9], [-4.79, -1.33, 10.28], [-4.79, -4.18, 11.07], [-6.7, -2.82, 11.64], [-4.79, -6.5, 11.73], [-6.7, -0.52, 12.37], [-6.7, -4.94, 13.1], [-4.79, -2.35, 13.44], [-4.79, -6.77, 14.19], [-6.7, -0.82, 14.78], [-4.79, -4.46, 14.91], [-6.7, -3.13, 15.51], [-6.7, -5.99, 16.26], [-4.79, -1.3, 16.6], [-4.79, -4.16, 17.35], [-6.7, -2.82, 17.94], [-4.79, -6.47, 18.07], [-6.7, -0.52, 18.67], [-6.7, -4.94, 19.42], [-4.79, -2.35, 19.76], [-4.78, -6.78, 20.51], [-6.7, -0.78, 21.22], [-4.78, -4.46, 21.21], [-6.72, -3.11, 21.83], [-6.73, -6.01, 22.52], [-4.57, -1.31, 22.91], [-4.72, -4.24, 23.56], [-6.72, -2.94, 24.25], [-4.83, -6.53, 24.39], [-6.7, -0.55, 24.21], [-6.68, -5.17, 25.23], [-8.62, -2.31, 7.44], [-8.61, -6.66, 7.71], [-2.87, -0.92, 8.31], [-8.62, -4.44, 8.66], [-2.87, -3.2, 9.25], [-10.53, -6.02, 9.9], [-0.95, -1.33, 10.28], [-8.62, -4.18, 11.07], [-2.87, -2.82, 11.64], [-8.62, -6.5, 11.73], [-2.87, -0.52, 12.37], [-2.87, -4.94, 13.1], [-8.62, -2.35, 13.44], [-8.62, -6.77, 14.19], [-2.87, -0.82, 14.78], [-8.62, -4.46, 14.91], [-2.87, -3.13, 15.51], [-10.54, -5.99, 16.26], [-0.96, -1.3, 16.6], [-8.62, -4.16, 17.35], [-2.87, -2.82, 17.94], [-8.62, -6.47, 18.07], [-2.87, -0.52, 18.67], [-2.87, -4.94, 19.42], [-8.62, -2.35, 19.76], [-8.63, -6.77, 20.49], [-2.88, -0.83, 21.08], [-8.63, -4.46, 21.2], [-2.87, -3.13, 21.79], [-10.5, -5.86, 22.46], [-1.24, -1.28, 22.96], [-8.71, -4.15, 23.64], [-2.9, -2.82, 24.24], [-8.64, -6.43, 24.32], [-3.08, -0.54, 25.25], [-4.83, -2.95, 25.63], [-7.37, -2.51, 45.54], [-3.56, -0.12, 46.32], [-3.91, -2.26, 45.07], [-9.44, -3.75, 44.89], [-6.78, -0.49, 42.48], [-6.59, -5.55, 42.61], [-3.0, -0.47, 41.36], [-8.54, -1.88, 41.35], [-7.79, -2.3, 38.96], [-3.75, -0.06, 38.97], [-3.96, -2.29, 37.76], [-9.5, -3.71, 37.74], [-6.84, -0.47, 35.35], [-6.62, -5.52, 35.37], [-3.0, -0.47, 34.16], [-8.54, -1.88, 34.14], [-7.79, -2.3, 31.75], [-3.75, -0.06, 31.77], [-3.86, -2.32, 30.7], [-9.45, -3.76, 30.44], [-6.87, -0.46, 28.05], [-6.57, -5.55, 28.23], [-2.92, -0.56, 27.15], [-8.45, -2.02, 26.71], [-9.29, -6.15, 45.54], [-5.47, -3.77, 46.32], [-5.82, -5.9, 45.07], [-7.53, -0.11, 44.89], [-8.69, -4.13, 42.48], [-4.67, -1.91, 42.61], [-4.92, -4.11, 41.36], [-10.46, -5.53, 41.35], [-9.71, -5.94, 38.96], [-5.67, -3.7, 38.97], [-5.87, -5.94, 37.76], [-7.58, -0.06, 37.74], [-8.75, -4.12, 35.35], [-4.71, -1.88, 35.37], [-4.92, -4.11, 34.16], [-10.46, -5.53, 34.14], [-9.71, -5.94, 31.75], [-5.67, -3.7, 31.77], [-5.83, -5.95, 30.64], [-7.56, -0.09, 30.46], [-8.74, -4.19, 28.04], [-4.7, -1.79, 28.38], [-4.93, -4.02, 27.11], [-10.48, -5.55, 26.66]], "relaxed_positions_A": [[-4.79, -2.31, 7.44], [-4.78, -6.66, 7.71], [-6.7, -0.92, 8.31], [-4.79, -4.44, 8.66], [-6.7, -3.2, 9.25], [-6.7, -6.02, 9.9], [-4.79, -1.33, 10.28], [-4.79, -4.18, 11.07], [-6.7, -2.82, 11.64], [-4.79, -6.5, 11.73], [-6.7, -0.52, 12.37], [-6.7, -4.94, 13.1], [-4.79, -2.35, 13.44], [-4.79, -6.77, 14.19], [-6.7, -0.82, 14.78], [-4.79, -4.46, 14.91], [-6.7, -3.13, 15.51], [-6.7, -5.99, 16.26], [-4.79, -1.3, 16.6], [-4.79, -4.16, 17.35], [-6.7, -2.82, 17.94], [-4.79, -6.47, 18.07], [-6.7, -0.52, 18.67], [-6.7, -4.94, 19.42], [-4.79, -2.35, 19.76], [-4.78, -6.77, 20.52], [-6.69, -0.78, 21.18], [-4.77, -4.46, 21.2], [-6.71, -3.11, 21.81], [-6.72, -6.0, 22.58], [-4.57, -1.29, 22.91], [-4.71, -4.24, 23.57], [-6.71, -2.9, 24.21], [-4.79, -6.53, 24.36], [-6.66, -0.56, 24.26], [-6.51, -5.04, 25.37], [-8.62, -2.31, 7.44], [-8.61, -6.66, 7.71], [-2.87, -0.92, 8.31], [-8.62, -4.44, 8.66], [-2.87, -3.2, 9.25], [-10.53, -6.02, 9.9], [-0.95, -1.33, 10.28], [-8.62, -4.18, 11.07], [-2.87, -2.82, 11.64], [-8.62, -6.5, 11.73], [-2.87, -0.52, 12.37], [-2.87, -4.94, 13.1], [-8.62, -2.35, 13.44], [-8.62, -6.77, 14.19], [-2.87, -0.82, 14.78], [-8.62, -4.46, 14.91], [-2.87, -3.13, 15.51], [-10.54, -5.99, 16.26], [-0.96, -1.3, 16.6], [-8.62, -4.16, 17.35], [-2.87, -2.82, 17.94], [-8.62, -6.47, 18.07], [-2.87, -0.52, 18.67], [-2.87, -4.94, 19.42], [-8.62, -2.35, 19.76], [-8.62, -6.76, 20.5], [-2.87, -0.83, 21.07], [-8.63, -4.45, 21.21], [-2.86, -3.12, 21.8], [-10.5, -5.89, 22.5], [-1.19, -1.3, 22.96], [-8.68, -4.16, 23.67], [-2.89, -2.82, 24.24], [-8.64, -6.43, 24.34], [-3.07, -0.49, 25.3], [-4.82, -2.86, 25.61], [-7.38, -2.53, 45.56], [-3.56, -0.14, 46.34], [-3.91, -2.28, 45.09], [-9.45, -3.77, 44.91], [-6.79, -0.51, 42.5], [-6.6, -5.57, 42.63], [-3.01, -0.49, 41.38], [-8.55, -1.9, 41.36], [-7.8, -2.31, 38.98], [-3.76, -0.07, 38.99], [-3.97, -2.31, 37.78], [-9.51, -3.72, 37.76], [-6.84, -0.49, 35.37], [-6.63, -5.54, 35.39], [-3.01, -0.49, 34.18], [-8.55, -1.9, 34.16], [-7.8, -2.31, 31.77], [-3.76, -0.07, 31.79], [-3.91, -2.32, 30.66], [-9.48, -3.76, 30.49], [-6.86, -0.47, 28.04], [-6.65, -5.62, 28.28], [-2.93, -0.63, 27.17], [-8.45, -2.04, 26.72], [-9.3, -6.17, 45.56], [-5.48, -3.78, 46.34], [-5.83, -5.92, 45.09], [-7.54, -0.12, 44.91], [-8.7, -4.15, 42.5], [-4.68, -1.93, 42.63], [-4.92, -4.13, 41.38], [-10.47, -5.54, 41.36], [-9.72, -5.96, 38.98], [-5.68, -3.72, 38.99], [-5.88, -5.95, 37.78], [-7.59, -0.08, 37.76], [-8.76, -4.13, 35.37], [-4.72, -1.9, 35.39], [-4.92, -4.13, 34.18], [-10.47, -5.54, 34.16], [-9.72, -5.96, 31.77], [-5.68, -3.72, 31.79], [-5.84, -5.96, 30.65], [-7.57, -0.1, 30.48], [-8.8, -4.2, 28.07], [-4.75, -1.88, 28.34], [-5.11, -4.11, 26.94], [-10.52, -5.54, 26.65]], "largest_force_eV_per_A": 0.071}, "notes_on_the_results": {"warnings": ["The joined cell has rearranged, moving an atom of H in SrH₂ by 2.9 Å, and another search could end elsewhere."]}, "run_times": ["structure search with the learned potential PET-MAD and D3 (120 atoms): 180 s on 16 vCPUs (AMD EPYC).", "r²SCAN+rVV10 potentials and edges of a bulk crystal in our DFT code, 2 runs (4 to 12 atoms): 5 to 6 s each on 16 vCPUs (Intel Xeon).", "HSE06 band edges of a bulk crystal in our DFT code, 2 runs (4 to 12 atoms): 5 to 23 s each on 16 vCPUs (AMD EPYC, Intel Xeon).", "r²SCAN+rVV10 relaxation of a slab in our DFT code, 3 runs (48 to 120 atoms): 61 to 199 s each on 16 vCPUs (AMD EPYC, Intel Xeon).", "r²SCAN+rVV10 single point of a slab in our DFT code, 3 runs (48 to 120 atoms): 37 to 162 s each on 16 vCPUs (AMD EPYC)."]}